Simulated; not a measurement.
{"material": "P2₁/c As₂Se₃(010) on Fm-3m BaF₂(110)", "family": "junctions of semiconductors and insulators", "design": {"substrate": "BaF2", "film": "As2Se3", "fit": 1}, "method": "One abrupt interface between two stoichiometric slabs in vacuum, at 0 K, with the film strained to the substrate. Indices are on the axes of each space group's standard setting. Each crystal was relaxed beforehand in r²SCAN+rVV10 in VASP. The learned potential PET-MAD ranked its faces and endings, and with D3 chose the arrangement, and but for magnetic metals and some other magnets set the film's thinning and inner displacements and each slab's far face, which DFT holds as they are. r²SCAN+rVV10 in our DFT code (PAW, 480 eV, dipole correction) relaxed up to 6 Å on each side of the interface, and the same atoms of each slab alone, for up to three pairs of endings. The values are those of the pair with the highest work of separation less the cost of its two cuts, which is the potential's less what the bare slabs gain in DFT. Band edges are those of the unstrained bulk crystals in HSE06, plus any spin–orbit shift from r²SCAN in VASP, lined up by the atoms' potentials in each slab's middle, and followed to the interface along any field there.", "check_against_measurements": {"summary": "The valence offsets were compared with published measurements on 103 pairs, whatever face was measured, and the conduction offsets on 40, many of them derived from measured gaps. They were 0.91 and 0.93 eV off (root mean square). Half of the valence offsets were within 0.38 eV, but 19 missed by over 1 eV, and the worst by 3.9 eV. Sorted afterwards, those with a face that is said to be made neutral by a partly filled plane, or with a warning of a field, did no better than predicting no change, and those with a gap of over 6 eV were about 1.2 eV off. The work and the dipole are unchecked. About a fifth of the library was added after this comparison: most of its magnets, ordered alloys and semimetals, every crystal of over 24 atoms, and those with Pr, Nd or a noble gas.", "properties": {"valence offset": {"bar": "missed, with a mean error in a change of 0.92 eV, against a bar of 0.35 and 1.76 for predicting no change", "least_change_taken_as_resolved": "0.95 eV"}, "conduction offset": {"bar": "missed, with a mean error in a change of 0.70 eV, against a bar of 0.35 and 1.42 for predicting no change", "least_change_taken_as_resolved": "0.95 eV"}}}, "known_limit": "Our DFT code often warns that a k-mesh, which is shifted off Γ, lacks the crystal's symmetry. For 107 bulk crystals with that warning, the HSE06 gaps were within 0.1 eV of VASP's. Its effect on the slabs is untested.", "warnings": ["Nothing tests how far the two crystals would react in time, or whether this interface could be grown. Other faces, endings or oxygen contents can give very different values."], "substrate": {"formula": "BaF2", "space_group": "Fm-3m", "lattice_lengths_A": [6.155, 6.155, 6.155], "face": "(110)", "cells_in_the_ending": 1, "outer_planes_before_relaxing": "BaF₂, BaF₂ at 2.2 Å", "on_the_relaxed_bare_face": "each element's outermost atom lies at a depth of 0.0 Å for F and 0.1 Å for Ba", "hse06_gap_eV": 8.84, "r2scan_rvv10_gap_without_spin_orbit_coupling_eV": 7.31, "spin_orbit_coupling_included": true, "bare_ionisation_energy_eV": 8.22, "bare_electron_affinity_eV": -0.61}, "film": {"formula": "As2Se3", "space_group": "P2_1/c", "lattice_lengths_A": [4.306, 9.982, 12.828], "face": "(010)", "cells_in_the_ending": 1, "outer_planes_before_relaxing": "Se₂, As₂Se at 1.0 Å, As₂Se at 2.2 Å, Se₂ at 3.0 Å", "on_the_relaxed_bare_face": "each element's outermost atom lies at a depth of 0.0 Å for Se and 0.8 Å for As", "note": "The lattice lengths are the unstrained crystal's, and the bare levels the strained film's.", "hse06_gap_eV": 1.96, "r2scan_rvv10_gap_without_spin_orbit_coupling_eV": 1.47, "spin_orbit_coupling_included": true, "bare_ionisation_energy_eV": 5.7, "bare_electron_affinity_eV": 3.73}, "fit": "1 cell of As₂Se₃(010) on 2 of BaF₂(110), with [100] along [1-10], in 53.6 Å² and 104 atoms; the film is strained by +1.8% and +0.8% in the plane and −0.6% along its normal", "values": {"valence_offset_eV": 3.27, "conduction_offset_eV": -3.6, "work_of_separation_J_per_m2": 0.37, "shortest_distance_across_A": 2.83, "interface_dipole_eV": 0.74, "alignment": "straddling (type I), with the lower conduction edge in As₂Se₃ and the higher valence edge in As₂Se₃"}, "standard_errors": {}, "definitions": {"valence_offset_eV": "The film's valence edge less the substrate's.", "conduction_offset_eV": "The film's conduction edge less the substrate's.", "work_of_separation_J_per_m2": "The energy to part the interface into two relaxed slabs, with the film still strained.", "shortest_distance_across_A": "The shortest distance between an atom of the substrate and one of the film.", "interface_dipole_eV": "How far joining raises the film's levels against the substrate's, from where a common vacuum level puts them."}, "search": ["the learned potential PET-MAD, with D3's dispersion, relaxed 32 placings, and has a work of separation of 0.38 J/m² for this one", "BaF₂ ends, before relaxing and in one cell of its face, in BaF₂, BaF₂ at 2.2 Å", "As₂Se₃ ends, before relaxing and in one cell of its face, in Se₂, As₂Se at 1.0 Å, As₂Se at 2.2 Å, Se₂ at 3.0 Å"], "other_endings": [], "bonding": "shortest distance across 2.83 Å (As–F, the film's atom first); contacts within 1.17 times their covalent radii and 0.7 Å of both atoms' shortest: Se–Ba 5.6 per nm² at 3.60–3.65 Å", "structure": {"cell_A": [[4.352, 0.0, 0.0], [0.0, 12.31, 0.0], [0.0, 0.0, 56.0]], "symbols": "Ba F F Ba F F Ba F F Ba F F Ba F F Ba F F Ba F F Ba F F Ba F F Ba F F Ba F F Ba F F Ba F F Ba F F Ba F F Ba F F Ba F F Ba F F Se Se As As Se Se As As Se Se Se Se As As Se Se As As Se Se Se Se As As Se Se As As Se Se Se Se As As Se Se As As Se Se Se Se As As Se Se As As Se Se", "substrate_atoms": 54, "positions_from_the_learned_potential_A": [[4.35, 0.0, 6.84], [2.18, 1.42, 6.76], [2.18, 4.73, 6.75], [2.17, 3.08, 8.82], [4.35, 4.63, 8.89], [0.0, 1.53, 8.9], [4.35, 0.0, 11.09], [2.18, 1.55, 11.06], [2.18, 4.61, 11.06], [2.18, 3.08, 13.26], [0.0, 4.62, 13.26], [0.0, 1.54, 13.26], [0.0, 0.0, 15.43], [2.18, 1.54, 15.43], [2.18, 4.62, 15.43], [2.18, 3.08, 17.61], [0.0, 4.62, 17.61], [0.0, 1.54, 17.61], [4.35, 12.31, 19.8], [2.17, 1.53, 19.8], [2.19, 4.61, 19.79], [2.18, 3.07, 22.02], [0.03, 4.6, 21.92], [4.33, 1.49, 22.03], [4.25, 12.31, 24.13], [2.06, 1.46, 24.2], [2.3, 4.73, 23.97], [4.35, 6.16, 6.84], [2.18, 7.58, 6.76], [2.18, 10.89, 6.75], [2.17, 9.23, 8.82], [4.35, 10.78, 8.89], [0.0, 7.68, 8.9], [4.35, 6.16, 11.09], [2.18, 7.7, 11.06], [2.18, 10.77, 11.06], [2.18, 9.23, 13.26], [0.0, 10.77, 13.26], [0.0, 7.69, 13.26], [0.0, 6.16, 15.43], [2.18, 7.69, 15.43], [2.18, 10.77, 15.43], [2.18, 9.23, 17.61], [0.0, 10.77, 17.61], [0.0, 7.69, 17.61], [0.0, 6.16, 19.78], [2.18, 7.71, 19.8], [2.17, 10.77, 19.81], [2.18, 9.24, 22.03], [4.33, 10.81, 22.03], [0.03, 7.71, 21.93], [0.11, 6.16, 24.01], [2.29, 7.6, 24.0], [2.06, 10.84, 24.26], [2.72, 9.49, 49.25], [2.74, 2.7, 49.1], [4.28, 7.82, 48.41], [4.3, 4.37, 48.27], [0.73, 12.28, 48.22], [2.89, 6.11, 47.28], [2.13, 10.55, 47.18], [2.1, 1.62, 47.06], [0.56, 8.88, 46.36], [0.55, 3.32, 46.19], [0.27, 12.06, 44.31], [0.27, 6.49, 44.04], [3.08, 1.43, 43.43], [3.04, 4.84, 43.22], [2.27, 9.24, 43.22], [0.09, 3.08, 42.22], [0.87, 10.99, 42.21], [0.9, 7.6, 42.01], [2.44, 0.33, 41.4], [2.45, 5.91, 41.13], [2.65, 9.51, 39.34], [2.65, 2.78, 39.07], [4.19, 7.82, 38.46], [4.23, 4.43, 38.26], [0.65, 0.03, 38.26], [2.83, 6.18, 37.25], [2.05, 10.59, 37.25], [2.01, 1.67, 37.05], [0.48, 8.94, 36.44], [0.47, 3.35, 36.17], [0.27, 12.06, 34.38], [0.27, 6.49, 34.11], [3.08, 1.43, 33.51], [3.04, 4.84, 33.3], [2.27, 9.24, 33.3], [0.09, 3.08, 32.3], [0.87, 10.99, 32.29], [0.9, 7.6, 32.08], [2.44, 0.33, 31.48], [2.45, 5.91, 31.21], [2.77, 9.57, 29.3], [2.77, 2.71, 29.19], [4.32, 7.86, 28.52], [4.35, 4.39, 28.44], [0.77, 12.3, 27.92], [2.96, 6.15, 27.39], [2.24, 10.5, 27.12], [2.24, 1.78, 27.03], [0.62, 8.85, 26.42], [0.6, 3.42, 26.33]], "relaxed_positions_A": [[4.35, 0.0, 6.84], [2.18, 1.42, 6.76], [2.18, 4.73, 6.75], [2.17, 3.08, 8.82], [4.35, 4.63, 8.89], [0.0, 1.53, 8.9], [4.35, 0.0, 11.09], [2.18, 1.55, 11.06], [2.18, 4.61, 11.06], [2.18, 3.08, 13.26], [0.0, 4.62, 13.26], [0.0, 1.54, 13.26], [0.0, 0.0, 15.43], [2.18, 1.54, 15.43], [2.18, 4.62, 15.43], [2.18, 3.08, 17.61], [0.0, 4.62, 17.61], [0.0, 1.54, 17.61], [4.35, 12.31, 19.79], [2.17, 1.53, 19.8], [2.18, 4.61, 19.79], [2.18, 3.07, 22.01], [0.03, 4.6, 21.92], [4.32, 1.49, 22.03], [4.24, 12.31, 24.13], [2.05, 1.47, 24.2], [2.28, 4.72, 23.97], [4.35, 6.16, 6.84], [2.18, 7.58, 6.76], [2.18, 10.89, 6.75], [2.17, 9.23, 8.82], [4.35, 10.78, 8.89], [0.0, 7.68, 8.9], [4.35, 6.16, 11.09], [2.18, 7.7, 11.06], [2.18, 10.77, 11.06], [2.18, 9.23, 13.26], [0.0, 10.77, 13.26], [0.0, 7.69, 13.26], [0.0, 6.16, 15.43], [2.18, 7.69, 15.43], [2.18, 10.77, 15.43], [2.18, 9.23, 17.61], [0.0, 10.77, 17.61], [0.0, 7.69, 17.61], [0.01, 6.16, 19.77], [2.18, 7.71, 19.8], [2.17, 10.78, 19.81], [2.18, 9.25, 22.03], [4.33, 10.82, 22.04], [0.02, 7.72, 21.93], [0.09, 6.16, 24.0], [2.28, 7.61, 23.99], [2.05, 10.84, 24.28], [2.79, 9.43, 49.21], [2.81, 2.64, 49.06], [4.35, 7.76, 48.36], [4.37, 4.31, 48.23], [0.8, 12.22, 48.17], [2.96, 6.05, 47.24], [2.2, 10.49, 47.14], [2.17, 1.56, 47.02], [0.63, 8.82, 46.31], [0.62, 3.26, 46.15], [0.34, 12.0, 44.26], [0.34, 6.43, 43.99], [3.15, 1.38, 43.39], [3.11, 4.78, 43.18], [2.34, 9.18, 43.18], [0.16, 3.02, 42.18], [0.94, 10.93, 42.17], [0.97, 7.54, 41.96], [2.51, 0.27, 41.36], [2.51, 5.85, 41.09], [2.71, 9.45, 39.3], [2.72, 2.72, 39.03], [4.26, 7.76, 38.42], [4.3, 4.37, 38.22], [0.72, -0.03, 38.22], [2.9, 6.12, 37.21], [2.12, 10.53, 37.21], [2.08, 1.61, 37.0], [0.55, 8.88, 36.4], [0.53, 3.29, 36.13], [0.34, 12.0, 34.34], [0.34, 6.43, 34.07], [3.15, 1.38, 33.47], [3.11, 4.78, 33.26], [2.34, 9.18, 33.25], [0.16, 3.02, 32.25], [0.94, 10.93, 32.24], [0.97, 7.54, 32.04], [2.51, 0.27, 31.43], [2.51, 5.85, 31.16], [2.76, 9.57, 29.28], [2.75, 2.72, 29.15], [4.32, 7.86, 28.49], [4.34, 4.38, 28.4], [0.79, 12.3, 27.97], [2.97, 6.15, 27.34], [2.24, 10.51, 27.11], [2.23, 1.78, 27.01], [0.63, 8.84, 26.4], [0.6, 3.42, 26.28]], "largest_force_eV_per_A": 0.041}, "run_times": ["structure search with the learned potential PET-MAD and D3 (104 atoms): 188 s on 16 vCPUs (AMD EPYC).", "r²SCAN+rVV10 potentials and edges of a bulk crystal in our DFT code, 2 runs (3 to 20 atoms): 7 to 10 s each on 16 vCPUs (AMD EPYC).", "HSE06 band edges of a bulk crystal in our DFT code, 2 runs (3 to 20 atoms): 6 to 35 s each on 16 vCPUs (AMD EPYC).", "r²SCAN+rVV10 relaxation of a slab in our DFT code, 3 runs (50 to 104 atoms): 34 to 144 s each on 16 vCPUs (AMD EPYC, Intel Xeon).", "r²SCAN+rVV10 single point of a slab in our DFT code, 3 runs (50 to 104 atoms): 31 to 119 s each on 16 vCPUs (AMD EPYC)."]}